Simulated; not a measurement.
{"material": "Pnma SrHfO₃(010) on I4/mmm Ba₂ZrO₄(001)", "family": "junctions of semiconductors and insulators", "design": {"substrate": "Ba2ZrO4", "film": "SrHfO3", "fit": 1}, "method": "One abrupt interface between two stoichiometric slabs in vacuum, at 0 K, with the film strained to the substrate. Indices are on the axes of each space group's standard setting. Each crystal was relaxed beforehand in r²SCAN+rVV10 in VASP. The learned potential PET-MAD ranked its faces and endings, and with D3 chose the arrangement, and but for magnetic metals and some other magnets set the film's thinning and inner displacements and each slab's far face, which DFT holds as they are. r²SCAN+rVV10 in our DFT code (PAW, 480 eV, dipole correction) relaxed up to 6 Å on each side of the interface, and the same atoms of each slab alone, for up to three pairs of endings. The values are those of the pair with the highest work of separation less the cost of its two cuts, which is the potential's less what the bare slabs gain in DFT. Band edges are those of the unstrained bulk crystals in HSE06, plus any spin–orbit shift from r²SCAN in VASP, lined up by the atoms' potentials in each slab's middle, and followed to the interface along any field there.", "check_against_measurements": {"summary": "The valence offsets were compared with published measurements on 103 pairs, whatever face was measured, and the conduction offsets on 40, many of them derived from measured gaps. They were 0.91 and 0.93 eV off (root mean square). Half of the valence offsets were within 0.38 eV, but 19 missed by over 1 eV, and the worst by 3.9 eV. Sorted afterwards, those with a face that is said to be made neutral by a partly filled plane, or with a warning of a field, did no better than predicting no change, and those with a gap of over 6 eV were about 1.2 eV off. The work and the dipole are unchecked. About a fifth of the library was added after this comparison: most of its magnets, ordered alloys and semimetals, every crystal of over 24 atoms, and those with Pr, Nd or a noble gas.", "properties": {"valence offset": {"bar": "missed, with a mean error in a change of 0.92 eV, against a bar of 0.35 and 1.76 for predicting no change", "least_change_taken_as_resolved": "0.95 eV"}, "conduction offset": {"bar": "missed, with a mean error in a change of 0.70 eV, against a bar of 0.35 and 1.42 for predicting no change", "least_change_taken_as_resolved": "0.95 eV"}}}, "known_limit": "Our DFT code often warns that a k-mesh, which is shifted off Γ, lacks the crystal's symmetry. For 107 bulk crystals with that warning, the HSE06 gaps were within 0.1 eV of VASP's. Its effect on the slabs is untested.", "warnings": ["Nothing tests how far the two crystals would react in time, or whether this interface could be grown. Other faces, endings or oxygen contents can give very different values."], "substrate": {"formula": "Ba2ZrO4", "space_group": "I4/mmm", "lattice_lengths_A": [4.182, 4.182, 13.431], "face": "(001)", "cells_in_the_ending": 1, "outer_planes_before_relaxing": "BaO, ZrO₂ at 2.1 Å", "on_the_relaxed_bare_face": "each element's outermost atom lies at a depth of 0.0 Å for O, 0.1 Å for Ba and 2.1 Å for Zr", "hse06_gap_eV": 4.61, "r2scan_rvv10_gap_without_spin_orbit_coupling_eV": 3.61, "spin_orbit_coupling_included": true, "bare_ionisation_energy_eV": 4.72, "bare_electron_affinity_eV": 0.11}, "film": {"formula": "SrHfO3", "space_group": "Pnma", "lattice_lengths_A": [5.779, 8.146, 5.761], "face": "(010)", "cells_in_the_ending": 1, "outer_planes_before_relaxing": "Hf₂O₂, O₂ at 0.6 Å, Sr₂O₂ at 2.3 Å", "on_the_relaxed_bare_face": "each element's outermost atom lies at a depth of 0.0 Å for O, 0.2 Å for Hf and 2.0 Å for Sr", "note": "The lattice lengths are the unstrained crystal's, and the bare levels the strained film's.", "hse06_gap_eV": 5.74, "r2scan_rvv10_gap_without_spin_orbit_coupling_eV": 4.77, "spin_orbit_coupling_included": true, "bare_ionisation_energy_eV": 6.8, "bare_electron_affinity_eV": 1.06}, "fit": "1 cell of SrHfO₃(010) on 2 of Ba₂ZrO₄(001), with [100] along [1-10], in 35.0 Å² and 92 atoms; the film is strained by +2.6% and +2.3% in the plane and −1.2% along its normal", "values": {"valence_offset_eV": -0.25, "conduction_offset_eV": 0.88, "work_of_separation_J_per_m2": 2.87, "shortest_distance_across_A": 2.09, "interface_dipole_eV": 1.83, "alignment": "straddling (type I), with the lower conduction edge in Ba₂ZrO₄ and the higher valence edge in Ba₂ZrO₄"}, "standard_errors": {}, "definitions": {"valence_offset_eV": "The film's valence edge less the substrate's.", "conduction_offset_eV": "The film's conduction edge less the substrate's.", "work_of_separation_J_per_m2": "The energy to part the interface into two relaxed slabs, with the film still strained.", "shortest_distance_across_A": "The shortest distance between an atom of the substrate and one of the film.", "interface_dipole_eV": "How far joining raises the film's levels against the substrate's, from where a common vacuum level puts them."}, "search": ["the learned potential PET-MAD, with D3's dispersion, relaxed 32 placings of 2 pairs of endings, and has a work of separation of 2.85 J/m² for this one", "Ba₂ZrO₄ ends, before relaxing and in one cell of its face, in BaO, ZrO₂ at 2.1 Å", "SrHfO₃ ends, before relaxing and in one cell of its face, in Hf₂O₂, O₂ at 0.6 Å, Sr₂O₂ at 2.3 Å"], "other_endings": ["in the same DFT with SrHfO₃ ending in Sr₂O₂, Hf₂O₂ at 1.9 Å, O₂ at 2.3 Å, which ranks 1.22 J/m² behind: valence offset −0.58 eV, conduction offset +0.56 eV, dipole +0.24 eV and work of separation 1.65 J/m², with a bare ionisation energy of 5.54 eV for SrHfO₃ and Sr–O nearest across (its joined cell's furthest atom, of Sr, moved 0.21 Å)"], "bonding": "shortest distance across 2.09 Å (Hf–O, the film's atom first); contacts within 1.17 times their covalent radii and 0.7 Å of both atoms' shortest: Hf–O 5.7 per nm² at 2.09 Å, O–Ba 22.9 per nm² at 2.75–3.18 Å", "structure": {"cell_A": [[4.182, 4.182, 0.0], [-4.182, 4.182, 0.0], [0.0, 0.0, 51.2]], "symbols": "O Ba Zr O O Ba O O Ba Zr O O Ba O O Ba Zr O O Ba O O Ba Zr O O Ba O O Ba Zr O O Ba O O Ba Zr O O Ba O Sr Sr O O O O Hf Hf O O Sr Sr O O O O Hf Hf O O Sr Sr O O O O Hf Hf O O Sr Sr O O O O Hf Hf O O Sr Sr O O O O Hf Hf O O", "substrate_atoms": 42, "positions_from_the_learned_potential_A": [[4.17, 4.19, 6.72], [-2.09, 6.28, 6.83], [4.18, 4.18, 8.78], [-2.1, 4.18, 8.78], [-0.01, 2.09, 8.79], [2.09, 2.09, 10.79], [-0.01, 0.01, 10.93], [2.09, 2.09, 13.39], [0.0, 0.0, 13.53], [2.09, 2.09, 15.51], [0.0, 2.09, 15.51], [-2.09, 4.18, 15.51], [0.0, 0.0, 17.5], [2.09, 2.09, 17.63], [-4.1, 4.11, 20.11], [-2.07, 6.25, 20.25], [4.18, 4.18, 22.2], [-2.09, 4.19, 22.31], [-0.01, 2.09, 22.13], [-2.09, 6.27, 24.31], [-0.12, 0.13, 24.32], [-0.01, 4.19, 6.72], [-2.09, 2.09, 6.83], [-0.0, 4.18, 8.78], [2.09, 4.18, 8.78], [-0.01, 6.27, 8.79], [2.09, 6.27, 10.79], [-0.01, 4.19, 10.93], [-2.09, 2.09, 13.39], [0.0, 4.18, 13.53], [-2.09, 2.09, 15.51], [-0.0, 6.27, 15.51], [2.09, 4.18, 15.51], [0.0, 4.18, 17.5], [-2.09, 2.09, 17.63], [-0.07, 4.25, 20.11], [-2.1, 2.1, 20.25], [0.01, 4.17, 22.19], [2.1, 4.16, 22.12], [0.01, 6.27, 22.31], [2.09, 6.27, 24.31], [0.14, 4.06, 24.32], [-1.79, 6.36, 44.3], [-2.0, 2.39, 44.3], [0.17, 7.94, 44.48], [-0.43, 4.36, 44.48], [2.11, 4.5, 42.78], [0.32, 2.11, 42.78], [0.05, 4.21, 42.53], [0.03, 0.06, 42.53], [-2.09, 3.91, 42.22], [-0.27, 6.28, 42.22], [-2.17, 6.17, 40.45], [1.99, 6.2, 40.45], [-0.22, 0.39, 40.47], [0.37, 3.95, 40.47], [-0.2, 6.28, 38.77], [-2.08, 3.97, 38.75], [0.01, 0.01, 38.47], [0.01, 4.19, 38.47], [0.23, 2.1, 38.17], [2.1, 4.41, 38.19], [2.18, 2.22, 36.46], [-1.97, 2.18, 36.46], [0.23, 8.0, 36.46], [-0.34, 4.45, 36.46], [2.1, 4.41, 34.72], [0.22, 2.1, 34.74], [0.01, 4.19, 34.44], [0.01, 0.01, 34.44], [-2.08, 3.98, 34.17], [-0.2, 6.28, 34.15], [-2.17, 6.17, 32.43], [1.99, 6.2, 32.43], [-0.21, 0.38, 32.43], [0.36, 3.94, 32.43], [-0.2, 6.28, 30.71], [-2.08, 3.97, 30.71], [0.0, 0.01, 30.42], [0.01, 4.18, 30.42], [0.23, 2.1, 30.12], [2.1, 4.41, 30.14], [2.18, 2.18, 28.38], [-1.99, 2.18, 28.39], [0.24, 8.03, 28.42], [-0.34, 4.41, 28.41], [2.1, 4.29, 26.63], [0.11, 2.1, 26.63], [0.01, 4.21, 26.4], [-4.15, 4.19, 26.4], [-2.08, 4.07, 26.22], [-0.1, 6.28, 26.22]], "relaxed_positions_A": [[4.17, 4.19, 6.72], [-2.09, 6.28, 6.83], [4.18, 4.18, 8.78], [-2.1, 4.18, 8.78], [-0.01, 2.09, 8.79], [2.09, 2.09, 10.79], [-0.01, 0.01, 10.93], [2.09, 2.09, 13.39], [0.0, 0.0, 13.53], [2.09, 2.09, 15.51], [0.0, 2.09, 15.51], [-2.09, 4.18, 15.51], [0.0, 0.0, 17.5], [2.09, 2.09, 17.63], [-4.11, 4.11, 20.11], [-2.07, 6.25, 20.26], [4.18, 4.19, 22.2], [-2.09, 4.19, 22.31], [-0.01, 2.09, 22.13], [-2.09, 6.27, 24.32], [-0.12, 0.13, 24.32], [-0.01, 4.19, 6.72], [-2.09, 2.09, 6.83], [-0.0, 4.18, 8.78], [2.09, 4.18, 8.78], [-0.01, 6.27, 8.79], [2.09, 6.27, 10.79], [-0.01, 4.19, 10.93], [-2.09, 2.09, 13.39], [0.0, 4.18, 13.53], [-2.09, 2.09, 15.51], [0.0, 6.27, 15.51], [2.09, 4.18, 15.51], [0.0, 4.18, 17.5], [-2.09, 2.09, 17.63], [-0.07, 4.25, 20.11], [-2.11, 2.11, 20.26], [0.01, 4.17, 22.2], [2.09, 4.17, 22.13], [0.01, 6.27, 22.31], [2.09, 6.27, 24.32], [0.14, 4.06, 24.32], [-1.79, 6.36, 44.3], [-2.01, 2.39, 44.3], [0.17, 7.93, 44.48], [-0.43, 4.35, 44.48], [2.1, 4.5, 42.78], [0.31, 2.1, 42.78], [0.05, 4.21, 42.53], [0.02, 0.05, 42.53], [-2.09, 3.91, 42.22], [-0.27, 6.28, 42.22], [-2.17, 6.17, 40.45], [1.98, 6.19, 40.45], [-0.22, 0.38, 40.47], [0.37, 3.95, 40.47], [-0.2, 6.28, 38.77], [-2.09, 3.97, 38.75], [0.01, 0.01, 38.47], [0.01, 4.19, 38.47], [0.22, 2.1, 38.17], [2.1, 4.41, 38.19], [2.18, 2.21, 36.46], [-1.97, 2.18, 36.46], [0.23, 8.0, 36.45], [-0.34, 4.44, 36.46], [2.1, 4.41, 34.72], [0.22, 2.1, 34.74], [0.01, 4.19, 34.44], [0.01, 0.01, 34.44], [-2.09, 3.97, 34.16], [-0.2, 6.28, 34.14], [-2.17, 6.16, 32.43], [1.98, 6.2, 32.43], [-0.21, 0.38, 32.43], [0.36, 3.93, 32.43], [-0.2, 6.27, 30.71], [-2.08, 3.97, 30.7], [0.0, 0.0, 30.42], [0.01, 4.18, 30.42], [0.22, 2.09, 30.12], [2.1, 4.4, 30.13], [2.18, 2.18, 28.39], [-1.99, 2.18, 28.4], [0.23, 8.03, 28.41], [-0.33, 4.41, 28.41], [2.1, 4.28, 26.62], [0.11, 2.1, 26.62], [0.01, 4.21, 26.4], [-4.15, 4.19, 26.4], [-2.08, 4.09, 26.22], [-0.09, 6.28, 26.22]], "largest_force_eV_per_A": 0.032}, "run_times": ["structure search with the learned potential PET-MAD and D3 (92 atoms): 121 s on 16 vCPUs (Intel Xeon).", "r²SCAN+rVV10 potentials and edges of a bulk crystal in our DFT code, 2 runs (7 to 20 atoms): 8 to 13 s each on 16 vCPUs (AMD EPYC).", "HSE06 band edges of a bulk crystal in our DFT code (7 atoms): 9 s on 16 vCPUs (AMD EPYC).", "HSE06 band edges of a bulk crystal in our DFT code (20 atoms): 32 s on 60 vCPUs (AMD EPYC).", "r²SCAN+rVV10 relaxation of a slab in our DFT code, 5 runs (42 to 92 atoms): 48 to 346 s each on 16 vCPUs (AMD EPYC, Intel Xeon).", "r²SCAN+rVV10 single point of a slab in our DFT code, 5 runs (42 to 92 atoms): 16 to 201 s each on 16 vCPUs (AMD EPYC, Intel Xeon)."]}